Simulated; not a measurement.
{"formula": "Sr3LaSb3", "space_group": "Cc", "property": "orbital make-up of the electronic states", "method": {"name": "r²SCAN+rVV10, with Löwdin's projections of the states", "program": "our DFT code", "known_error": "In our tests on 61 crystals, our DFT code and VASP agreed within 0.05 eV on a centre and 1 point on a share nine times in ten, but another choice of orbitals often changes a share by 10 to 60% of itself, and typically moves a centre by 0.1 eV, or by 0.3 for an early metal's d and 0.7 for a metal's p."}, "notes": ["Our DFT code projects the states on free atoms' orbitals, made orthogonal by Löwdin's method, and our own script averages over energy, so counts and shares are approximate.", "A shell's centre is the mean energy of the middle 80% of its filled states, over all its element's atoms, and its marks are the means around their 10% and 90% points. Its count includes its share of the bonds, so a formally empty shell has one too.", "Energies are from the valence-band top, and states are counted down to −12 eV, or −17 for La 5d, Sb 5s and Sb 5p. A shell may have gaps between its marks, so its centre is a mean and needn't be a level. Weight in a distant band can pull a mark far out, and the centre too.", "The shares of the highest filled and the lowest empty state are means over any states that are degenerate with them. Those within 0.3 eV can differ, since a flatter band nearby can outweigh that state.", "The rest of the states lies in shells that aren't named, such as most elements' outer s, or in no orbital, as between the atoms. Most metals' empty p shells aren't projected on, so their neighbours' counts and shares take in part of that weight.", "The empty d shell of Sr is projected on for the shares, and not for the counts.", "The d shells of Sr and La are wide enough to take in part of the neighbours' states, so their weight in the filled states can be too high.", "The f shell of La is empty in the free atom, so its count is mixed in from other states, and its weight in the filled states depends much on the projection.", "r²SCAN puts the empty f levels of La too low, so their share of the lowest empty states can be too high.", "These states are calculated without spin–orbit coupling, which would split Sb 5p.", "The remaining notes are on the crystal's structure and ground state.", "Without spin–orbit coupling, a narrow gap in r²SCAN+rVV10 of a compound of Sb, Te, Hg or Tl can be too wide as well as too narrow.", "With spin–orbit coupling a gap in r²SCAN+rVV10 is usually too narrow, so it needn't be nearer the real one than the gap without."], "structure": {"cell": {"a": 9.898, "b": 13.92, "c": 8.588, "beta": 125.17}, "sites": [["Sr", "4a", 0, 0.0012, 0], ["Sr", "4a", 0.1034, 0.2484, 0.2178], ["Sr", "4a", 0.3127, 0.1803, 0.8502], ["La", "4a", 0.0679, 0.4281, 0.8566], ["Sb", "4a", 0.2404, 0.3809, 0.6058], ["Sb", "4a", 0.3189, 0.0602, 0.4861], ["Sb", "4a", 0.428, 0.3103, 0.2265]], "relaxed_in": "r²SCAN+rVV10", "starting_structure": "a guess, made by putting other elements into another crystal's structure, and relaxing or resizing it with learned potentials"}, "values": {"filled_shells": {"La 5d": {"electrons_per_atom": 2.0, "centre_eV": null, "lower_mark_eV": null, "upper_mark_eV": -0.8}, "La 4f": {"electrons_per_atom": 0.2, "centre_eV": -1.04, "lower_mark_eV": -3.0, "upper_mark_eV": -0.4}, "Sb 5s": {"electrons_per_atom": 1.7, "centre_eV": -8.37, "lower_mark_eV": -8.7, "upper_mark_eV": -7.8}, "Sb 5p": {"electrons_per_atom": 4.6, "centre_eV": -1.51, "lower_mark_eV": -2.6, "upper_mark_eV": -0.7}}, "shares_within_0.3_eV_of_the_valence_band_top_percent": {"Sb 5p": 75, "Sr 4d": 11, "La 5d": 6, "La 4f": 5, "the rest": 3}, "shares_within_0.3_eV_of_the_conduction_band_bottom_percent": {"La 5d": 50, "Sr 4d": 34, "Sb 5p": 5, "La 4f": 4, "the rest": 7}, "shares_of_the_highest_filled_state_percent": {"Sb 5p": 83, "La 4f": 8, "Sr 4d": 4, "La 5d": 3, "the rest": 3}, "shares_of_the_lowest_empty_state_percent": {"La 5d": 53, "Sr 4d": 33, "Sb 5p": 3, "La 4f": 2, "the rest": 10}}, "ground_state": {"method": "r²SCAN+rVV10", "program": "our DFT code", "energy_above_hull_meV_per_atom": 0, "magnetic_order": "none"}, "notes_on_the_results": {"notes": ["Part of La 5d lies far down, among the s bands, which pull its lower mark down to −6.8 eV, and can pull its centre too, which comes out at −2.06 eV, so neither is given as a value."]}, "run_times": {"this_property": ["Our DFT code, r²SCAN+rVV10 single point with density of states, 2 runs (14 atoms, 100 k-points, 8×8×8 k-mesh for the density of states): 1.9 to 2.2 min each on 16 vCPUs (AMD EPYC).", "Of these, the runs added for the analysis of the shells (methods run: r²SCAN+rVV10) used 30 vCPU-minutes.", "Of these, the runs added for the analysis of the band edges (methods run: r²SCAN+rVV10) used 35 vCPU-minutes.", "A calculation may also rest on runs that weren't added for it."]}}